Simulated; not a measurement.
{"formula": "Ba4WN4I2", "space_group": "P2_1", "property": "Bader charges", "method": {"name": "r²SCAN+rVV10, with Bader's analysis of the density", "program": "our DFT code", "known_error": "In our tests on over 100 crystals, our DFT code's and VASP's mean charges of an element differed by 0.01 e in the median, and by about 0.3 e at most, in perchlorates, where our DFT code's match a calculation with all the electrons."}, "notes": ["Sites are numbered by element in the order of the structure's list, and are given only where an element's atoms differ by 0.05 e or more.", "A Bader charge is not an oxidation state: in a salt it's usually smaller, and in an alloy it also counts how the atoms share the space.", "Our own script averages the atoms' charges, and gives any maximum of the density on a bond between two like atoms of a non-metal or metalloid to those atoms.", "The values leave out spin–orbit coupling.", "The remaining notes are on the crystal's structure and ground state.", "The gap in r²SCAN+rVV10 is typically 20 to 30% too narrow, by our tests."], "values": {"mean_charges_e": {"Ba": 1.44, "W": 2.25, "N": -1.62, "I": -0.78}, "charges_of_unlike_sites_e": {"Ba1": 1.42, "Ba2": 1.45, "Ba3": 1.48, "Ba4": 1.42, "N1": -1.57, "N2": -1.65, "N3": -1.63, "N4": -1.62}, "mean_basin_volumes_Å3": {"Ba": 27.5, "W": 12.3, "N": 18.8, "I": 54.0}}, "structure": {"cell": {"a": 8.463, "b": 6.317, "c": 11.579, "beta": 97.55}, "sites": [["Ba", "2a", 0.0029, 0, 0.3737], ["Ba", "2a", 0.2425, 0.4498, 0.1268], ["Ba", "2a", 0.2627, 0.9813, 0.6913], ["Ba", "2a", 0.4414, 0.9503, 0.4047], ["W", "2a", 0.2269, 0.4748, 0.4112], ["N", "2a", 0.0573, 0.4343, 0.2955], ["N", "2a", 0.2117, 0.7242, 0.4992], ["N", "2a", 0.2411, 0.2389, 0.5101], ["N", "2a", 0.4101, 0.4961, 0.3374], ["I", "2a", 0.1214, 0.9494, 0.0843], ["I", "2a", 0.3747, 0.4887, 0.8477]], "relaxed_in": "r²SCAN+rVV10", "starting_structure": "a guess, made by putting other elements into another crystal's structure, and relaxing or resizing it with learned potentials"}, "ground_state": {"method": "r²SCAN+rVV10", "program": "our DFT code", "energy_above_hull_meV_per_atom": 0, "magnetic_order": "none"}, "run_times": {"this_property": ["Our DFT code, r²SCAN+rVV10 single point with Bader charges (22 atoms, 72 k-points): 41 s on 16 vCPUs (Intel Xeon)."]}}